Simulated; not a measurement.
{"series": "Competing phases: rock-salt MO with 8 Be for M in 16 formula units, with its cations in a quasi-random order, stress-free", "what_changes": "M", "about": "These values are gathered from the members' own records, and the series may have further members that aren't given here. A pair of members is compared in the methods that have both. The methods disagree on it if two put it in opposite orders, each by more than any stated margin, and it's otherwise too close to tell if one is within that margin. Signs are counted likewise. A percentage is null where the mean size is within the margin. Agreement between methods doesn't show that they're right.", "quantities": [{"quantity": "the wurtzite phase's energy over the rock-salt one's, in meV per formula unit", "methods_and_checks": ["DFT in VASP at 0 K, in small ordered cells, from structures that the learned potential PET-MAD proposed. Each functional has its own relaxations, but for HSE06, which is on the r²SCAN+rVV10 structures. Of the checks against measurements that bear on such cells, r²SCAN+rVV10 passed 1 and missed none, as the members' records say. A doped cell is one arrangement in one shape of cell, either of which can decide the sign of a change."], "members": [{"member": "Ca", "note": "As the cell repeats, its added Be atoms form an endless network of sites under 4 Å apart. From some starts the learned potential relaxed the rock-salt cell into another structure, which it put about 92 meV per formula unit lower, so that cell is probably only metastable. The rock-salt cell is partly rebuilt, since its framework has 3 bonds that the ideal phase lacks. From some starts the learned potential relaxed the wurtzite cell into another structure, which it put about 45 meV per formula unit lower, so that cell is probably only metastable.", "r²SCAN+rVV10": -38.9, "PBEsol": -50.4, "LDA": -49.1, "HSE06": -52.1}, {"member": "Mg", "note": "As the cell repeats, its added Be atoms form an endless network of sites under 4 Å apart. From some starts the learned potential relaxed the rock-salt cell into another structure, which it put about 102 meV per formula unit lower, so that cell is probably only metastable. The rock-salt cell is far from the ideal phase, since no element of its cations has a mean coordination of over 5.1. The wurtzite cell ends in another form in the LDA than in r²SCAN+rVV10 and PBEsol, so their values are for different structures, in which some distances differ by about 0.7 Å or more, even at one volume.", "r²SCAN+rVV10": -53.2, "PBEsol": -55.5, "LDA": -53.0, "HSE06": -61.9}], "agreement": {"margin": 1.5, "all methods": {"on_each_member's_sign": {"agree": 2, "disagree": 0}, "on_each_pair's_order": {"agree": 1, "disagree": 0}}, "PBEsol against r²SCAN+rVV10": {"on_each_member's_sign": {"agree": 2, "disagree": 0}, "on_each_pair's_order": {"agree": 1, "disagree": 0}, "mean_difference": -6.9, "mean_absolute_difference_as_percent_of_the_mean_size": 15.0, "mean_absolute_difference_in_changes_between_members_as_percent_of_their_mean_size": 64.3}, "LDA against r²SCAN+rVV10": {"on_each_member's_sign": {"agree": 2, "disagree": 0}, "on_each_pair's_order": {"agree": 1, "disagree": 0}, "mean_difference": -5.0, "mean_absolute_difference_as_percent_of_the_mean_size": 11.3, "mean_absolute_difference_in_changes_between_members_as_percent_of_their_mean_size": 72.7}, "HSE06 against r²SCAN+rVV10": {"on_each_member's_sign": {"agree": 2, "disagree": 0}, "on_each_pair's_order": {"agree": 1, "disagree": 0}, "mean_difference": -10.9, "mean_absolute_difference_as_percent_of_the_mean_size": 23.8, "mean_absolute_difference_in_changes_between_members_as_percent_of_their_mean_size": 31.5}}}, {"quantity": "its energy over the compounds into which it could split, in meV per formula unit", "methods_and_checks": ["DFT in VASP at 0 K, in small ordered cells, from structures that the learned potential PET-MAD proposed. Each functional has its own relaxations, but for HSE06, which is on the r²SCAN+rVV10 structures. For such cells it has no check against measurements. A doped cell is one arrangement in one shape of cell, either of which can decide the sign of a change."], "members": [{"member": "Ca", "note": "As the cell repeats, its added Be atoms form an endless network of sites under 4 Å apart. From some starts the learned potential relaxed the rock-salt cell into another structure, which it put about 92 meV per formula unit lower, so that cell is probably only metastable. The rock-salt cell is partly rebuilt, since its framework has 3 bonds that the ideal phase lacks.", "r²SCAN+rVV10": 390.2, "PBEsol": 363.8, "LDA": 404.5, "HSE06": 347.0}, {"member": "Mg", "note": "As the cell repeats, its added Be atoms form an endless network of sites under 4 Å apart. From some starts the learned potential relaxed the rock-salt cell into another structure, which it put about 102 meV per formula unit lower, so that cell is probably only metastable. The rock-salt cell is far from the ideal phase, since no element of its cations has a mean coordination of over 5.1.", "r²SCAN+rVV10": 374.8, "PBEsol": 355.4, "LDA": 382.8, "HSE06": 351.5}], "agreement": {"margin": 1.5, "all methods": {"on_each_member's_sign": {"agree": 2, "disagree": 0}, "on_each_pair's_order": {"agree": 0, "disagree": 1}}, "PBEsol against r²SCAN+rVV10": {"on_each_member's_sign": {"agree": 2, "disagree": 0}, "on_each_pair's_order": {"agree": 1, "disagree": 0}, "mean_difference": -22.9, "mean_absolute_difference_as_percent_of_the_mean_size": 6.0, "mean_absolute_difference_in_changes_between_members_as_percent_of_their_mean_size": 45.5}, "LDA against r²SCAN+rVV10": {"on_each_member's_sign": {"agree": 2, "disagree": 0}, "on_each_pair's_order": {"agree": 1, "disagree": 0}, "mean_difference": 11.2, "mean_absolute_difference_as_percent_of_the_mean_size": 2.9, "mean_absolute_difference_in_changes_between_members_as_percent_of_their_mean_size": 40.9}, "HSE06 against r²SCAN+rVV10": {"on_each_member's_sign": {"agree": 2, "disagree": 0}, "on_each_pair's_order": {"agree": 0, "disagree": 1}, "mean_difference": -33.2, "mean_absolute_difference_as_percent_of_the_mean_size": 8.7, "mean_absolute_difference_in_changes_between_members_as_percent_of_their_mean_size": 129.2}}}]}